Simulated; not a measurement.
{"material": "Fm-3m PbSe(110) on P2₁/c SrNb₂O₆(010)", "family": "junctions of semiconductors and insulators", "design": {"substrate": "SrNb2O6", "film": "PbSe", "fit": 1}, "method": "One abrupt interface between two stoichiometric slabs in vacuum, at 0 K, with the film strained to the substrate. Indices are on the axes of each space group's standard setting. Each crystal was relaxed beforehand in r²SCAN+rVV10 in VASP. The learned potential PET-MAD ranked its faces and endings, and with D3 chose the arrangement, and but for magnetic metals and some other magnets set the film's thinning and inner displacements and each slab's far face, which DFT holds as they are. r²SCAN+rVV10 in our DFT code (PAW, 480 eV, dipole correction) relaxed up to 6 Å on each side of the interface, and the same atoms of each slab alone, for up to three pairs of endings. The values are those of the pair with the highest work of separation less the cost of its two cuts, which is the potential's less what the bare slabs gain in DFT. Band edges are those of the unstrained bulk crystals in HSE06, plus any spin–orbit shift, lined up by the atoms' potentials in each slab's middle, and followed to the interface along any field there. The spin–orbit shifts of PbSe are HSE06's own, on that build. They're how far the whole zone's edges move, against the mean potential, when the coupling is turned on. The spin–orbit shifts of SrNb₂O₆ are from r²SCAN in VASP.", "check_against_measurements": {"summary": "The valence offsets were compared with published measurements on 103 pairs, whatever face was measured, and the conduction offsets on 40, many of them derived from measured gaps. They were 0.91 and 0.93 eV off (root mean square). Half of the valence offsets were within 0.38 eV, but 19 missed by over 1 eV, and the worst by 3.9 eV. Sorted afterwards, those with a face that is said to be made neutral by a partly filled plane, or with a warning of a field, did no better than predicting no change, and those with a gap of over 6 eV were about 1.2 eV off. The work and the dipole are unchecked. About a fifth of the library was added after this comparison: most of its magnets, ordered alloys and semimetals, every crystal of over 24 atoms, and those with Pr, Nd or a noble gas.", "properties": {"valence offset": {"bar": "missed, with a mean error in a change of 0.92 eV, against a bar of 0.35 and 1.76 for predicting no change", "least_change_taken_as_resolved": "0.95 eV"}, "conduction offset": {"bar": "missed, with a mean error in a change of 0.70 eV, against a bar of 0.35 and 1.42 for predicting no change", "least_change_taken_as_resolved": "0.95 eV"}}}, "known_limit": "Our DFT code often warns that a k-mesh, which is shifted off Γ, lacks the crystal's symmetry. For 107 bulk crystals with that warning, the HSE06 gaps were within 0.1 eV of VASP's. Its effect on the slabs is untested.", "warnings": ["Only those faces of SrNb₂O₆ that have small cells were tried, so it may have one of lower energy.", "Nothing tests how far the two crystals would react in time, or whether this interface could be grown. Other faces, endings or oxygen contents can give very different values."], "caution": "Some of these results are doubtful; see the notes after them.", "substrate": {"formula": "SrNb2O6", "space_group": "P2_1/c", "lattice_lengths_A": [7.688, 5.586, 11.003], "face": "(010)", "cells_in_the_ending": 1, "outer_planes_before_relaxing": "O₂, O₃ at 0.4 Å, SrNb₂O at 1.0 Å, SrNb₂O at 1.4 Å", "on_the_relaxed_bare_face": "each element's outermost atom lies at a depth of 0.0 Å for O, 1.0 Å for Nb and 1.2 Å for Sr", "hse06_gap_eV": 4.51, "r2scan_rvv10_gap_without_spin_orbit_coupling_eV": 3.51, "spin_orbit_coupling_included": true, "bare_ionisation_energy_eV": 7.72, "bare_electron_affinity_eV": 3.21}, "film": {"formula": "PbSe", "space_group": "Fm-3m", "lattice_lengths_A": [6.145, 6.145, 6.145], "face": "(110)", "cells_in_the_ending": 1, "outer_planes_before_relaxing": "PbSe, PbSe at 2.2 Å", "on_the_relaxed_bare_face": "each element's outermost atom lies at a depth of 0.0 Å for Se and 0.0 Å for Pb", "note": "The lattice lengths are the unstrained crystal's, and the bare levels the strained film's.", "hse06_gap_eV": 0.15, "r2scan_rvv10_gap_without_spin_orbit_coupling_eV": 0.57, "spin_orbit_coupling_included": true, "bare_ionisation_energy_eV": 4.67, "bare_electron_affinity_eV": 4.52}, "fit": "3 cells of PbSe(110) on 1 of SrNb₂O₆(010), with [1-1-2] along [100], in 84.6 Å² and 192 atoms; the film is strained by +3.5% and +2.1% in the plane and −2.6% along its normal", "values": {"valence_offset_eV": 3.51, "conduction_offset_eV": -0.84, "work_of_separation_J_per_m2": 0.57, "shortest_distance_across_A": 2.56, "interface_dipole_eV": 0.47, "alignment": "straddling (type I), with the lower conduction edge in PbSe and the higher valence edge in PbSe"}, "standard_errors": {}, "definitions": {"valence_offset_eV": "The film's valence edge less the substrate's.", "conduction_offset_eV": "The film's conduction edge less the substrate's.", "work_of_separation_J_per_m2": "The energy to part the interface into two relaxed slabs, with the film still strained.", "shortest_distance_across_A": "The shortest distance between an atom of the substrate and one of the film.", "interface_dipole_eV": "How far joining raises the film's levels against the substrate's, from where a common vacuum level puts them."}, "search": ["the learned potential PET-MAD, with D3's dispersion, relaxed 32 placings, and has a work of separation of 0.61 J/m² for this one", "SrNb₂O₆ ends, before relaxing and in one cell of its face, in O₂, O₃ at 0.4 Å, SrNb₂O at 1.0 Å, SrNb₂O at 1.4 Å", "PbSe ends, before relaxing and in one cell of its face, in PbSe, PbSe at 2.2 Å"], "other_endings": [], "bonding": "shortest distance across 2.56 Å (Pb–O, the film's atom first); contacts within 1.17 times their covalent radii and 0.7 Å of both atoms' shortest: Se–Nb 1.2 per nm² at 2.84 Å, Se–Sr 1.2 per nm² at 3.09 Å", "structure": {"cell_A": [[7.688, 0.0, 0.0], [0.068, 11.002, 0.0], [0.0, 0.0, 56.0]], "symbols": "O O O O O Sr Nb O Nb Nb O Nb Sr O O O O O O O O O O Sr Nb O Nb Nb O Nb Sr O O O O O O O O O O Sr Nb O Nb Nb O Nb Sr O O O O O O O O O O Sr Nb O Nb Nb O Nb Sr O O O O O O O O O O Sr Nb O Nb Nb O Nb Sr O O O O O O O O O O Sr Nb O Nb Nb O Nb Sr O O O O O O O O O O Sr Nb O Nb Nb O Nb Sr O O O O O Pb Se Pb Se Pb Se Pb Se Pb Se Pb Se Pb Se Pb Se Pb Se Pb Se Pb Se Pb Se Pb Se Pb Se Pb Se Pb Se Pb Se Pb Se Pb Se Pb Se Pb Se Pb Se Pb Se Pb Se Pb Se Pb Se Pb Se Pb Se Pb Se Pb Se Pb Se Pb Se Pb Se", "substrate_atoms": 126, "positions_from_the_learned_potential_A": [[3.73, 0.2, 6.95], [0.1, 0.2, 6.94], [5.83, 9.2, 7.29], [3.61, 3.3, 7.38], [0.25, 3.3, 7.39], [5.8, 6.05, 8.17], [4.01, 9.54, 7.94], [5.77, 1.58, 8.27], [7.74, 9.54, 7.94], [0.03, 1.71, 8.16], [1.99, 9.26, 7.83], [3.83, 1.71, 8.16], [1.95, 4.87, 8.41], [7.53, 7.68, 8.73], [4.09, 7.69, 8.74], [1.93, 1.41, 8.75], [7.54, 10.48, 9.46], [4.18, 10.47, 9.47], [4.13, 5.15, 9.63], [7.46, 5.14, 9.63], [1.95, 6.83, 10.12], [4.1, 2.29, 10.16], [7.47, 2.27, 10.16], [2.0, 10.73, 10.72], [3.75, 7.1, 10.66], [1.95, 3.94, 10.75], [7.73, 7.11, 10.68], [0.08, 3.9, 11.05], [5.8, 7.09, 10.84], [4.01, 3.91, 11.08], [5.78, 0.52, 11.04], [0.44, 8.68, 11.64], [3.5, 8.67, 11.66], [5.8, 4.04, 11.67], [0.26, 5.81, 12.09], [3.66, 5.8, 12.09], [3.59, 0.29, 12.45], [0.27, 0.29, 12.46], [5.84, 9.58, 12.89], [3.47, 3.17, 12.9], [0.4, 3.18, 12.93], [5.8, 5.93, 13.48], [4.08, 9.43, 13.49], [5.76, 1.62, 13.5], [0.15, 9.42, 13.53], [7.61, 1.59, 13.83], [1.99, 9.39, 13.87], [3.68, 1.57, 13.87], [1.95, 5.08, 13.88], [7.36, 7.82, 14.44], [4.29, 7.83, 14.46], [1.91, 1.42, 14.48], [7.49, 10.72, 14.9], [4.17, 10.72, 14.91], [4.14, 5.22, 15.25], [7.46, 5.21, 15.25], [1.95, 6.92, 15.68], [4.26, 2.33, 15.69], [7.33, 2.32, 15.72], [1.99, 10.58, 16.28], [3.71, 7.07, 16.28], [1.96, 3.88, 16.29], [7.64, 7.09, 16.32], [0.11, 3.91, 16.63], [5.8, 7.12, 16.66], [4.04, 3.93, 16.67], [5.77, 0.42, 16.67], [0.43, 8.68, 17.23], [3.5, 8.67, 17.26], [5.81, 4.08, 17.27], [0.3, 5.79, 17.7], [3.62, 5.79, 17.7], [3.59, 0.29, 18.04], [0.27, 0.29, 18.05], [5.84, 9.58, 18.47], [3.47, 3.17, 18.48], [0.4, 3.18, 18.51], [5.8, 5.93, 19.07], [4.08, 9.43, 19.07], [5.76, 1.62, 19.08], [0.15, 9.42, 19.11], [7.61, 1.59, 19.42], [1.99, 9.39, 19.45], [3.68, 1.57, 19.46], [1.95, 5.08, 19.47], [7.36, 7.82, 20.02], [4.29, 7.83, 20.05], [1.91, 1.42, 20.06], [7.49, 10.72, 20.49], [4.17, 10.72, 20.49], [4.11, 5.21, 20.86], [7.48, 5.18, 20.86], [1.95, 6.95, 21.29], [4.26, 2.36, 21.3], [7.33, 2.32, 21.35], [1.96, 10.53, 21.85], [3.75, 7.1, 21.85], [1.95, 3.9, 22.09], [7.68, 7.14, 21.9], [7.71, 3.92, 22.25], [5.81, 7.09, 22.22], [3.98, 3.93, 22.27], [5.79, 0.33, 22.22], [0.32, 8.76, 22.78], [3.61, 8.74, 22.79], [5.8, 4.12, 22.87], [0.29, 5.86, 23.31], [3.62, 5.85, 23.3], [3.55, 0.52, 23.41], [0.22, 0.48, 23.67], [5.82, 9.68, 24.2], [3.59, 3.33, 24.23], [0.26, 3.29, 24.28], [5.8, 6.05, 24.5], [3.94, 9.27, 24.73], [5.72, 1.7, 25.01], [7.72, 9.34, 24.77], [7.65, 1.59, 25.11], [1.98, 9.36, 24.78], [3.74, 1.49, 24.9], [1.95, 5.05, 24.91], [7.41, 7.74, 25.59], [4.2, 7.67, 25.45], [1.97, 1.7, 25.74], [7.73, 10.69, 26.12], [3.94, 10.84, 25.96], [7.15, 7.52, 49.01], [2.31, 5.46, 49.06], [3.5, 7.37, 47.17], [0.96, 9.21, 47.15], [7.27, 7.44, 44.8], [2.34, 5.44, 44.81], [3.53, 7.35, 42.77], [0.98, 9.19, 42.77], [7.38, 7.35, 40.65], [2.24, 5.52, 40.65], [3.53, 7.35, 38.53], [0.98, 9.19, 38.53], [7.38, 7.35, 36.42], [2.24, 5.52, 36.42], [3.53, 7.35, 34.3], [0.98, 9.19, 34.3], [7.33, 7.49, 32.21], [2.31, 5.44, 32.31], [3.49, 7.4, 29.99], [0.95, 9.22, 30.03], [7.21, 7.51, 28.12], [2.29, 5.51, 27.96], [1.98, 0.19, 49.01], [4.9, 9.12, 49.06], [6.02, 0.04, 47.17], [3.48, 1.87, 47.15], [2.1, 0.11, 44.8], [4.93, 9.1, 44.81], [6.05, 0.02, 42.77], [3.5, 1.85, 42.77], [2.21, 0.02, 40.65], [4.83, 9.19, 40.65], [6.05, 0.02, 38.53], [3.5, 1.85, 38.53], [2.21, 0.02, 36.42], [4.83, 9.19, 36.42], [6.05, 0.02, 34.3], [3.5, 1.85, 34.3], [2.08, 0.12, 32.17], [4.93, 9.16, 32.25], [6.0, 0.05, 29.91], [3.49, 1.92, 29.86], [1.88, 0.12, 27.64], [4.91, 9.1, 28.24], [4.57, 3.86, 49.01], [7.42, 1.79, 49.06], [0.91, 3.71, 47.17], [6.06, 5.54, 47.15], [4.68, 3.78, 44.8], [7.45, 1.77, 44.81], [0.95, 3.69, 42.77], [6.09, 5.52, 42.77], [4.79, 3.69, 40.65], [7.34, 1.85, 40.65], [0.95, 3.69, 38.53], [6.09, 5.52, 38.53], [4.79, 3.69, 36.42], [7.34, 1.85, 36.42], [0.95, 3.69, 34.3], [6.09, 5.52, 34.3], [4.7, 3.75, 32.21], [7.44, 1.82, 32.27], [0.97, 3.77, 29.89], [5.98, 5.44, 30.01], [4.7, 3.76, 28.12], [7.34, 2.1, 27.91]], "relaxed_positions_A": [[3.73, 0.2, 6.95], [0.1, 0.2, 6.94], [5.83, 9.2, 7.29], [3.61, 3.3, 7.38], [0.25, 3.3, 7.39], [5.8, 6.05, 8.17], [4.01, 9.54, 7.94], [5.77, 1.58, 8.27], [7.74, 9.54, 7.94], [0.03, 1.71, 8.16], [1.99, 9.26, 7.83], [3.83, 1.71, 8.16], [1.95, 4.87, 8.41], [7.53, 7.68, 8.73], [4.09, 7.69, 8.74], [1.93, 1.41, 8.75], [7.54, 10.48, 9.46], [4.18, 10.47, 9.47], [4.13, 5.15, 9.63], [7.46, 5.14, 9.63], [1.95, 6.83, 10.12], [4.1, 2.29, 10.16], [7.47, 2.27, 10.16], [2.0, 10.73, 10.72], [3.75, 7.1, 10.66], [1.95, 3.94, 10.75], [7.73, 7.11, 10.68], [0.08, 3.9, 11.05], [5.8, 7.09, 10.84], [4.01, 3.91, 11.08], [5.78, 0.52, 11.04], [0.44, 8.68, 11.64], [3.5, 8.67, 11.66], [5.8, 4.04, 11.67], [0.26, 5.81, 12.09], [3.66, 5.8, 12.09], [3.59, 0.29, 12.45], [0.27, 0.29, 12.46], [5.84, 9.58, 12.89], [3.47, 3.17, 12.9], [0.4, 3.18, 12.93], [5.8, 5.93, 13.48], [4.08, 9.43, 13.49], [5.76, 1.62, 13.5], [0.15, 9.42, 13.53], [7.61, 1.59, 13.83], [1.99, 9.39, 13.87], [3.68, 1.57, 13.87], [1.95, 5.08, 13.88], [7.36, 7.82, 14.44], [4.29, 7.83, 14.46], [1.91, 1.42, 14.48], [7.49, 10.72, 14.9], [4.17, 10.72, 14.91], [4.14, 5.22, 15.25], [7.46, 5.21, 15.25], [1.95, 6.92, 15.68], [4.26, 2.33, 15.69], [7.33, 2.32, 15.72], [1.99, 10.58, 16.28], [3.71, 7.07, 16.28], [1.96, 3.88, 16.29], [7.64, 7.09, 16.32], [0.11, 3.91, 16.63], [5.8, 7.12, 16.66], [4.04, 3.93, 16.67], [5.77, 0.42, 16.67], [0.43, 8.68, 17.23], [3.5, 8.67, 17.26], [5.81, 4.08, 17.27], [0.3, 5.79, 17.7], [3.62, 5.79, 17.7], [3.59, 0.29, 18.04], [0.27, 0.29, 18.05], [5.84, 9.58, 18.47], [3.47, 3.17, 18.48], [0.4, 3.18, 18.51], [5.8, 5.93, 19.07], [4.08, 9.43, 19.07], [5.76, 1.62, 19.08], [0.15, 9.42, 19.11], [7.61, 1.59, 19.42], [1.99, 9.39, 19.45], [3.68, 1.57, 19.46], [1.95, 5.08, 19.47], [7.36, 7.82, 20.02], [4.29, 7.83, 20.05], [1.91, 1.42, 20.06], [7.49, 10.72, 20.49], [4.17, 10.72, 20.49], [4.11, 5.21, 20.85], [7.48, 5.19, 20.86], [1.94, 6.95, 21.28], [4.26, 2.35, 21.27], [7.33, 2.32, 21.32], [1.95, 10.55, 21.9], [3.74, 7.09, 21.85], [1.95, 3.87, 22.0], [7.67, 7.11, 21.9], [7.75, 3.9, 22.26], [5.8, 7.07, 22.23], [4.01, 3.92, 22.28], [5.79, 0.35, 22.24], [0.31, 8.74, 22.75], [3.63, 8.74, 22.74], [5.81, 4.11, 22.86], [0.3, 5.82, 23.31], [3.62, 5.82, 23.29], [3.58, 0.52, 23.43], [0.19, 0.48, 23.67], [5.82, 9.66, 24.16], [3.57, 3.31, 24.16], [0.29, 3.26, 24.23], [5.8, 6.04, 24.55], [3.93, 9.28, 24.71], [5.73, 1.74, 25.04], [7.71, 9.35, 24.74], [7.66, 1.58, 25.14], [1.98, 9.4, 24.68], [3.74, 1.49, 24.94], [1.97, 5.07, 24.95], [7.43, 7.73, 25.53], [4.15, 7.67, 25.4], [1.98, 1.72, 25.74], [7.75, 10.68, 26.1], [3.94, 10.83, 25.96], [7.15, 7.53, 49.0], [2.32, 5.46, 49.05], [3.5, 7.38, 47.17], [0.96, 9.21, 47.14], [7.27, 7.45, 44.79], [2.35, 5.44, 44.8], [3.54, 7.36, 42.76], [0.98, 9.19, 42.76], [7.38, 7.36, 40.64], [2.24, 5.52, 40.64], [3.54, 7.36, 38.53], [0.98, 9.19, 38.53], [7.38, 7.36, 36.41], [2.24, 5.52, 36.41], [3.54, 7.36, 34.3], [0.98, 9.19, 34.3], [7.31, 7.48, 32.25], [2.29, 5.46, 32.26], [3.48, 7.43, 30.01], [0.97, 9.22, 30.01], [7.22, 7.51, 28.15], [2.32, 5.51, 27.98], [1.98, 0.19, 49.0], [4.9, 9.13, 49.05], [6.02, 0.04, 47.17], [3.48, 1.88, 47.14], [2.1, 0.11, 44.79], [4.93, 9.11, 44.8], [6.05, 0.02, 42.76], [3.5, 1.85, 42.76], [2.21, 0.02, 40.64], [4.83, 9.19, 40.64], [6.05, 0.02, 38.53], [3.5, 1.85, 38.53], [2.21, 0.02, 36.41], [4.83, 9.19, 36.41], [6.05, 0.02, 34.3], [3.5, 1.85, 34.3], [2.09, 0.13, 32.23], [4.91, 9.18, 32.23], [5.98, 0.05, 29.94], [3.49, 1.89, 29.86], [1.89, 0.15, 27.76], [4.93, 9.09, 28.22], [4.57, 3.86, 49.0], [7.42, 1.79, 49.05], [0.92, 3.71, 47.17], [6.06, 5.54, 47.14], [4.68, 3.78, 44.79], [7.45, 1.77, 44.8], [0.95, 3.69, 42.76], [6.09, 5.52, 42.76], [4.79, 3.69, 40.64], [7.35, 1.85, 40.64], [0.95, 3.69, 38.53], [6.09, 5.52, 38.53], [4.79, 3.69, 36.41], [7.35, 1.85, 36.41], [0.95, 3.69, 34.3], [6.09, 5.52, 34.3], [4.69, 3.76, 32.24], [7.43, 1.82, 32.23], [0.95, 3.78, 29.93], [6.0, 5.41, 29.99], [4.65, 3.76, 28.1], [7.34, 2.08, 27.92]], "largest_force_eV_per_A": 0.034}, "notes_on_the_results": {"warnings": ["Spin–orbit coupling may close or invert PbSe's gap, so its edges may be out by a few tenths of an eV.", "The comparison with measurements had no search of the whole zone, and took every spin–orbit shift from r²SCAN, so it doesn't test how the edges of PbSe are found here."]}, "run_times": ["structure search with the learned potential PET-MAD and D3 (192 atoms): 469 s on 16 vCPUs (AMD EPYC).", "r²SCAN+rVV10 potentials and edges of a bulk crystal in our DFT code, 2 runs (2 to 36 atoms): 4 to 17 s each on 16 vCPUs (AMD EPYC).", "HSE06 band edges of a bulk crystal in our DFT code (36 atoms): 12 s on 60 vCPUs (AMD EPYC).", "HSE06 band edges of a bulk crystal in our DFT code (2 atoms): 6 s on 16 vCPUs (AMD EPYC).", "r²SCAN+rVV10 relaxation of a slab in our DFT code, 3 runs (66 to 192 atoms): 75 to 952 s each on 16 vCPUs (AMD EPYC, Intel Xeon).", "r²SCAN+rVV10 single point of a slab in our DFT code, 3 runs (66 to 192 atoms): 77 to 457 s each on 16 vCPUs (AMD EPYC, Intel Xeon).", "HSE06 band edges of SrNb₂O₆, at listed points and over the zone, in our DFT code (36 atoms): 35 s on 16 vCPUs (AMD EPYC).", "HSE06 band edges of PbSe, at listed points and over the zone, in our DFT code (2 atoms): 9 s on 16 vCPUs (Intel Xeon).", "HSE06 band edges of PbSe over the zone, without and with spin–orbit coupling, each started from r²SCAN, in our DFT code (2 atoms): 41 s on 16 vCPUs (Intel Xeon)."]}